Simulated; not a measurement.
{"formula": "YRuGeSi", "space_group": "P2_1/m", "property": "Bader charges", "method": {"name": "r²SCAN, with Bader's analysis of the density", "program": "our DFT code", "known_error": "In our tests on over 100 crystals, our DFT code's and VASP's mean charges of an element differed by 0.01 e in the median, and by about 0.3 e at most, in perchlorates, where our DFT code's match a calculation with all the electrons."}, "notes": ["A Bader charge is not an oxidation state: in a salt it's usually smaller, and in an alloy it also counts how the atoms share the space.", "Our own script averages the atoms' charges, and gives any maximum of the density on a bond between two like atoms of a non-metal or metalloid to those atoms.", "Electrons between the atoms, as in an electride, count as an atom's unless the density has a maximum there."], "structure": {"cell": {"a": 4.407, "b": 4.082, "c": 8.277, "beta": 101.05}, "sites": [["Y", "2e", 0.1048, 0.25, 0.2087], ["Ru", "2e", 0.3798, 0.25, 0.609], ["Ge", "2e", 0.4355, 0.25, 0.9045], ["Si", "2e", 0.8347, 0.25, 0.506]], "relaxed_in": "r²SCAN", "starting_structure": "a guess, made by putting other elements into another crystal's structure, and relaxing or resizing it with learned potentials"}, "values": {"mean_charges_e": {"Y": 1.7, "Ru": -1.36, "Ge": -0.84, "Si": 0.5}, "mean_basin_volumes_Å3": {"Y": 15.9, "Ru": 20.6, "Ge": 24.1, "Si": 12.4}}, "ground_state": {"method": "r²SCAN", "program": "our DFT code", "energy_above_hull_meV_per_atom": 0, "magnetic_order": "none"}, "run_times": {"this_property": ["Our DFT code, r²SCAN single point with Bader charges (8 atoms, 600 k-points): 11 s on 16 vCPUs (AMD EPYC)."]}}